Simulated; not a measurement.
{"formula": "PuCm6O12", "space_group": "R-3", "property": "band gap", "method": {"name": "HSE06, without phonons or spin–orbit coupling", "program": "dft"}, "notes": ["HSE06 exaggerates a metal's splitting of the spins, and can make a half-metal of one that really has no such gap, or no moments.", "The calculation keeps the crystal's symmetry, so it could miss a gap that needs orbitals or charges to order, or atoms to pair.", "The remaining notes are on the crystal's structure and ground state.", "Nearly all the compounds of Cm from which the hull is built are copies of like elements' compounds, so a missing competing phase is likelier than usual.", "A partly filled 5f shell has several states in r²SCAN, and a calculation can end in one that is up to 0.1 eV per atom above the lowest, with another gap and another ranking of the magnetic orders.", "r²SCAN can give a metal moments that are too large, or that the real one lacks, and can choose the wrong order."], "caution": "Some of these results are doubtful; see the notes after them.", "structure": {"cell": {"a": 10.189, "c": 9.614}, "sites": [["Pu", "3a", 0, 0, 0], ["Cm", "18f", 0.0453, 0.2562, 0.6486], ["O", "18f", 0.0346, 0.2219, 0.3993], ["O", "18f", 0.0395, 0.2009, 0.8906]], "relaxed_in": "r²SCAN", "starting_structure": "a guess, made by putting other elements into another crystal's structure, with its cell estimated from like compounds, by learned potentials and a fit to DFT's volumes"}, "values": {"band_gap_eV": 0.0, "gap_of_one_spin_eV": 5.18}, "ground_state": {"method": "r²SCAN", "program": "dft", "energy_above_hull_meV_per_atom": 0, "band_gap_eV": 0.0, "band_gap_with_spin_orbit_eV": 0.0, "magnetic_order": "ferromagnetic", "kind_of_order_is_decided_in_this_method": false}, "notes_on_the_results": {"notes": ["It is a half-metal in HSE06: the minority spin has a gap of 5.18 eV, with the Fermi level about 1.9 eV above the gap's lower edge.", "In r²SCAN it is a half-metal too.", "The remaining notes are on the crystal's structure and ground state.", "The ground state's moments on plutonium are the spins alone, without the orbital moments that spin–orbit coupling brings. The real moments on plutonium, and their order, may be quite different, or they may vanish.", "The magnetic order is undecided, since the runs disagree on how the lowest states rank.", "The magnetic order is in doubt, since the runs that ranked the orders may have filled the orbitals differently.", "The ground state's Fermi level lies about 0.1 eV below a gap of about 0.6 eV, with 1 hole between them for every 19 atoms. r²SCAN puts the filled 5f levels of plutonium too high and the empty ones too low, which can close a gap, and then makes its magnetic order unreliable. Such salts are usually insulators, so the real crystal may well have a gap.", "Spin–orbit coupling takes the ground state's density of states at the Fermi level from 0.39 to 0.15 per eV per atom."], "on_the_method": {"known_error": "In our tests HSE06 and r²SCAN disagreed on which magnets are half-metals, as on Co₂MnSi and Co₂FeSi, and we have no test of one spin's gap against measurement."}}, "run_times": {"this_property": ["HSE06 single point with band energies, 2 runs (19 atoms, 54 k-points, bands at 12 k-points, spin-polarised): 29 to 53 min each on 16 vCPUs.", "PBEsol+U single point, 4 runs (19 atoms, 3×3×3 k-mesh, spin-polarised): 60 s to 17 min each on 4 vCPUs (Intel Xeon), summing to 20 min.", "PBEsol+U single point (19 atoms, 3×3×3 k-mesh, spin-polarised): 33 s on 16 vCPUs (AMD EPYC).", "PBEsol+U search for the lowest filling of the orbitals (19 atoms, 3×3×3 k-mesh, spin-polarised, light settings): 3.8 min on 16 vCPUs (AMD EPYC).", "HSE06 single point with band energies, with its SCF unconverged (19 atoms, 54 k-points, bands at 12 k-points, spin-polarised): 8.9 min on 16 vCPUs (Intel Xeon).", "Together these used 27 vCPU-hours."]}}